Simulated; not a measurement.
{"formula": "TiPtIn2", "space_group": "Cmcm", "property": "orbital make-up of the electronic states", "method": {"name": "r²SCAN, with Löwdin's projections of the states", "program": "our DFT code", "known_error": "In our tests on 61 crystals, our DFT code and VASP agreed within 0.05 eV on a centre and 1 point on a share nine times in ten, but another choice of orbitals often changes a share by 10 to 60% of itself, and typically moves a centre by 0.1 eV, or by 0.3 for an early metal's d and 0.7 for a metal's p."}, "notes": ["Our DFT code projects the states on free atoms' orbitals, made orthogonal by Löwdin's method, and our own script averages over energy, so counts and shares are approximate.", "A shell's centre is the mean energy of the middle 80% of its filled states, over all its element's atoms, and its marks are the means around their 10% and 90% points. Its count includes its share of the bonds, so a formally empty shell has one too.", "Energies are from the Fermi level, and states are counted down to −12 eV, or −17 for Ti 3d, In 5s and In 5p. A shell may have gaps between its marks, so its centre is a mean and needn't be a level. Weight in a distant band can pull a mark far out, and the centre too.", "Densities of states are of both spins, and are converged to about 5%, except beside narrow peaks and in dips. Those at the Fermi level are averaged over about 0.1 eV, so beside a steep edge they take in its tail.", "The rest of the states lies in shells that aren't named, such as most elements' outer s, or in no orbital, as between the atoms. Most metals' empty p shells aren't projected on, so their neighbours' counts and shares take in part of that weight.", "These states are calculated without spin–orbit coupling, which would split In 5p and Pt 5d.", "The remaining notes are on the crystal's structure and ground state.", "r²SCAN can give a metal moments that are too large, or that the real one lacks, and can choose the wrong order."], "caution": "The crystal's structure or ground state is in some doubt; see the notes after the results.", "structure": {"cell": {"a": 4.633, "b": 10.975, "c": 6.204}, "sites": [["Ti", "4c", 0, 0.0771, 0.25], ["Pt", "4c", 0, 0.8516, 0.25], ["In", "8f", 0, 0.3602, 0.0115]], "relaxed_in": "r²SCAN", "starting_structure": "a guess, made by putting other elements into a known structure and scaling its cell"}, "values": {"filled_shells": {"Ti 3d": {"electrons_per_atom": 2.8, "centre_eV": -1.82, "lower_mark_eV": -4.8, "upper_mark_eV": -0.4}, "Pt 5d": {"electrons_per_atom": 9.0, "centre_eV": -4.0, "lower_mark_eV": -5.2, "upper_mark_eV": -2.5}, "In 5s": {"electrons_per_atom": 1.1, "centre_eV": -6.3, "lower_mark_eV": -9.2, "upper_mark_eV": -2.2}, "In 5p": {"electrons_per_atom": 2.3, "centre_eV": -3.64, "lower_mark_eV": -7.7, "upper_mark_eV": -0.9}}, "states_at_the_fermi_level_per_eV_per_atom": 0.3, "mean_states_per_eV_per_atom_in_ranges_from_the_fermi_level": {"−1.5 to 0 eV": 0.52, "−0.3 to 0 eV": 0.33, "0 to 0.3 eV": 0.5, "0 to 1.5 eV": 0.9}, "shares_at_the_fermi_level_percent": {"Ti 3d": 60, "In 5p": 21, "Pt 5d": 10, "In 5s": 3, "the rest": 6}, "states_at_the_fermi_level_per_eV_per_atom_of_its_element": {"Ti 3d": 0.73, "Pt 5d": 0.13, "In 5s": 0.018, "In 5p": 0.13}}, "ground_state": {"method": "r²SCAN", "program": "our DFT code", "energy_above_hull_meV_per_atom": 195, "magnetic_order": "antiferromagnetic"}, "notes_on_the_results": {"notes": ["Within 1.5 eV of the Fermi level the density of states, per eV and atom and averaged over about 0.1 eV, is highest (1.20) at +0.95 eV. Within 1.5 eV of the Fermi level it is lowest (0.30) at −0.10 eV.", "The remaining notes are on the crystal's structure and ground state.", "The crystal's relaxation moved far from the starting structure.", "Started from a learned potential's guess instead, DFT relaxes the crystal into another form, with space group Cmcm and 19.09 Å³ per atom, which is 44 meV per atom lower, and which the energy above the hull doesn't count."]}, "run_times": {"this_property": ["Our DFT code, r²SCAN single point with density of states (16 atoms, 192 k-points, 924-point k-mesh for the density of states, spin-polarised): 2.3 min on 16 vCPUs (AMD EPYC)."]}}